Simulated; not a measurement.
{"formula": "LiLaGeO4", "space_group": "Pbcn", "property": "orbital make-up of the electronic states", "method": {"name": "r²SCAN, with Löwdin's projections of the states", "program": "our DFT code", "known_error": "In our tests on 61 crystals, our DFT code and VASP agreed within 0.05 eV on a centre and 1 point on a share nine times in ten, but another choice of orbitals often changes a share by 10 to 60% of itself, and typically moves a centre by 0.1 eV, or by 0.3 for an early metal's d and 0.7 for a metal's p."}, "notes": ["Our DFT code projects the states on free atoms' orbitals, made orthogonal by Löwdin's method, and our own script averages over energy, so counts and shares are approximate.", "A shell's centre is the mean energy of the middle 80% of its filled states, over all its element's atoms, and its marks are the means around their 10% and 90% points. Its count includes its share of the bonds, so a formally empty shell has one too.", "What a shell has below the lowest energy that is counted, as in the 2s bands of N, O and F, is left out, so its count can be short.", "Energies are from the valence-band top, and states are counted down to −12 eV, or −17 for Ge 4s. A shell may have gaps between its marks, so its centre is a mean and needn't be a level. Weight in a distant band can pull a mark far out, and the centre too.", "The shares of the highest filled and the lowest empty state are means over any states that are degenerate with them. Those within 0.3 eV can differ, since a flatter band nearby can outweigh that state.", "The d shell of La is wide enough to take in part of the neighbours' states, so its weight in the filled states can be too high.", "The f shell of La is empty in the free atom, so its count is mixed in from other states, and its weight in the filled states depends much on the projection.", "r²SCAN puts the empty f levels of La too low, so their share of the lowest empty states can be too high.", "The remaining notes are on the crystal's structure and ground state.", "The gap in r²SCAN is typically 20 to 30% too narrow, by our tests."], "caution": "Some of these results are doubtful; see the notes after them.", "values": {"filled_shells": {"La 5d": {"electrons_per_atom": 1.1, "centre_eV": -2.34, "lower_mark_eV": -4.5, "upper_mark_eV": -0.9}, "La 4f": {"electrons_per_atom": 0.2, "centre_eV": -1.43, "lower_mark_eV": -3.8, "upper_mark_eV": -0.4}, "Ge 4s": {"electrons_per_atom": 0.6, "centre_eV": -6.2, "lower_mark_eV": -7.9, "upper_mark_eV": -5.7}, "Ge 4p": {"electrons_per_atom": 1.0, "centre_eV": -3.45, "lower_mark_eV": -4.1, "upper_mark_eV": -2.4}, "O 2p": {"electrons_per_atom": 5.0, "centre_eV": -1.75, "lower_mark_eV": -4.3, "upper_mark_eV": -0.4}}, "shares_within_0.3_eV_of_the_valence_band_top_percent": {"O 2p": 95, "La 4f": 1, "La 5d": 1, "the rest": 2}, "shares_within_0.3_eV_of_the_conduction_band_bottom_percent": {"La 4f": 24, "Ge 4s": 13, "O 2p": 11, "La 5d": 3, "Ge 4p": 1, "the rest": 48}, "shares_of_the_highest_filled_state_percent": {"O 2p": 97, "La 4f": 2, "the rest": 1}, "shares_of_the_lowest_empty_state_percent": {"Ge 4s": 14, "O 2p": 11, "La 4f": 9, "Ge 4p": 1, "the rest": 65}}, "structure": {"cell": {"a": 5.139, "b": 12.263, "c": 5.471}, "sites": [["Li", "4c", 0, 0.2342, 0.25], ["La", "4c", 0, 0.8889, 0.25], ["Ge", "4c", 0, 0.6139, 0.25], ["O", "8d", 0.1737, 0.2979, 0.5473], ["O", "8d", 0.2474, 0.4543, 0.9085]], "relaxed_in": "r²SCAN", "starting_structure": "a guess, made by putting other elements into another crystal's structure, and relaxing or resizing it with learned potentials"}, "ground_state": {"method": "r²SCAN", "program": "our DFT code", "energy_above_hull_meV_per_atom": 1, "magnetic_order": "none"}, "notes_on_the_results": {"notes": ["The rest of the states lies in shells that aren't named, such as most elements' outer s, or in no orbital, as between the atoms. At the conduction-band bottom it is so large that the named shells are a poor description. Most metals' empty p shells aren't projected on, so their neighbours' counts and shares take in part of that weight."]}, "run_times": {"this_property": ["Our DFT code, r²SCAN single point with density of states (28 atoms, 75 k-points, 550-point k-mesh for the density of states): 70 s on 16 vCPUs (Intel Xeon)."]}}